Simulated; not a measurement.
{"series": "Whole layers on Au(111)", "what_changes": "the metal", "about": "These values are gathered from the members' own records, and the series may have further members that aren't given here. A pair of members is compared in the methods that have both. The methods disagree on it if two put it in opposite orders, each by more than any stated margin, and it's otherwise too close to tell if one is within that margin. Signs are counted likewise. A percentage is null where the mean size is within the margin. Agreement between methods doesn't show that they're right.", "quantities": [{"quantity": "layer 1's energy per atom over the bulk metal, in eV", "methods_and_checks": ["Slab DFT in our DFT code, on pseudomorphic layers in the face's smallest cell, whose stacking r²SCAN+rVV10 chose and each method relaxed (VASP's values are single points). A negative first layer wets. This method missed our own mark against measurements. In r²SCAN+rVV10 the first layer's sign gave the observed growth in 29 of 35 pairs, and wrongly said 'wets' in 1 and 'does not wet' in 5, while guessing that metals alone are wetted gets 29. Most of the latter misses are cobalt's. Real growth needn't be in equilibrium, and no nitride or carbide was among those pairs. On twelve of their own faces, metals' layers, which should be zero, were within 0.04 eV of it (about 1% of their cohesive energies). The smallest cell can hold a layer that isn't stable. "], "members": [{"member": "Ag", "r²SCAN+rVV10": -0.04, "PBEsol": -0.01, "rev-vdW-DF2": -0.03, "RPBE": -0.01}, {"member": "Al", "r²SCAN+rVV10": -0.29, "PBEsol": -0.32, "rev-vdW-DF2": -0.3, "RPBE": -0.16}, {"member": "Co", "r²SCAN+rVV10": 1.07, "PBEsol": 1.45, "rev-vdW-DF2": 1.38, "RPBE": 1.32}, {"member": "Cu", "r²SCAN+rVV10": 0.49, "PBEsol": 0.48, "rev-vdW-DF2": 0.41, "RPBE": 0.42}, {"member": "Fe", "r²SCAN+rVV10": 1.03, "PBEsol": 1.23, "rev-vdW-DF2": 1.17, "RPBE": 1.1}, {"member": "Ir", "r²SCAN+rVV10": 1.56, "PBEsol": 1.54, "rev-vdW-DF2": 1.53, "RPBE": 1.56}, {"member": "Mo", "r²SCAN+rVV10": 1.64, "PBEsol": 1.54, "rev-vdW-DF2": 1.58, "RPBE": 1.69}, {"member": "Nb", "note": "Its own record lists doubts.", "r²SCAN+rVV10": 0.79, "PBEsol": 0.78, "rev-vdW-DF2": 0.81, "RPBE": 0.89}, {"member": "Ni", "note": "Its own record lists doubts.", "r²SCAN+rVV10": 1.01, "PBEsol": 1.09, "rev-vdW-DF2": 1.02, "RPBE": 1.0}, {"member": "Os", "r²SCAN+rVV10": 2.38, "PBEsol": 2.29, "rev-vdW-DF2": 2.3, "RPBE": 2.4}, {"member": "Pd", "note": "Its own record lists doubts.", "r²SCAN+rVV10": 0.25, "PBEsol": 0.27, "rev-vdW-DF2": 0.25, "RPBE": 0.22}, {"member": "Pt", "note": "Its own record lists doubts.", "r²SCAN+rVV10": 0.46, "PBEsol": 0.46, "rev-vdW-DF2": 0.46, "RPBE": 0.47}, {"member": "Re", "r²SCAN+rVV10": 2.16, "PBEsol": 2.04, "rev-vdW-DF2": 2.08, "RPBE": 2.22}, {"member": "Rh", "r²SCAN+rVV10": 1.06, "PBEsol": 1.14, "rev-vdW-DF2": 1.1, "RPBE": 1.06}, {"member": "Ru", "r²SCAN+rVV10": 1.69, "PBEsol": 1.85, "rev-vdW-DF2": 1.82, "RPBE": 1.77}, {"member": "Ta", "r²SCAN+rVV10": 0.95, "PBEsol": 0.89, "rev-vdW-DF2": 0.91, "RPBE": 1.0}, {"member": "Ti", "r²SCAN+rVV10": 0.26, "PBEsol": 0.29, "rev-vdW-DF2": 0.3, "RPBE": 0.39}, {"member": "V", "note": "Its own record lists doubts.", "r²SCAN+rVV10": 0.99, "PBEsol": 1.25, "rev-vdW-DF2": 1.23, "RPBE": 1.2}, {"member": "W", "r²SCAN+rVV10": 1.95, "PBEsol": 1.78, "rev-vdW-DF2": 1.82, "RPBE": 1.96}, {"member": "Zn", "r²SCAN+rVV10": -0.08, "PBEsol": -0.08, "rev-vdW-DF2": -0.12, "RPBE": -0.05}], "agreement": {"margin": 0.04, "PBEsol against r²SCAN+rVV10": {"on_each_member's_sign": {"agree": 19, "disagree": 0, "too_close_to_tell": 1}, "on_each_pair's_order": {"agree": 177, "disagree": 2, "too_close_to_tell": 11}, "mean_difference": 0.0315, "mean_absolute_difference_as_percent_of_the_mean_size": 9.2, "mean_absolute_difference_in_changes_between_members_as_percent_of_their_mean_size": 16.6}, "rev-vdW-DF2 against r²SCAN+rVV10": {"on_each_member's_sign": {"agree": 19, "disagree": 0, "too_close_to_tell": 1}, "on_each_pair's_order": {"agree": 178, "disagree": 1, "too_close_to_tell": 11}, "mean_difference": 0.0195, "mean_absolute_difference_as_percent_of_the_mean_size": 7.4, "mean_absolute_difference_in_changes_between_members_as_percent_of_their_mean_size": 13.3}, "RPBE against r²SCAN+rVV10": {"on_each_member's_sign": {"agree": 19, "disagree": 0, "too_close_to_tell": 1}, "on_each_pair's_order": {"agree": 177, "disagree": 1, "too_close_to_tell": 12}, "mean_difference": 0.056, "mean_absolute_difference_as_percent_of_the_mean_size": 6.7, "mean_absolute_difference_in_changes_between_members_as_percent_of_their_mean_size": 9.7}}}, {"quantity": "layer 2's energy per atom over the bulk metal, in eV", "methods_and_checks": ["Slab DFT in our DFT code, on pseudomorphic layers in the face's smallest cell, whose stacking r²SCAN+rVV10 chose and each method relaxed (VASP's values are single points). A negative first layer wets. This method missed our own mark against measurements. In r²SCAN+rVV10 the first layer's sign gave the observed growth in 29 of 35 pairs, and wrongly said 'wets' in 1 and 'does not wet' in 5, while guessing that metals alone are wetted gets 29. Most of the latter misses are cobalt's. Real growth needn't be in equilibrium, and no nitride or carbide was among those pairs. On twelve of their own faces, metals' layers, which should be zero, were within 0.04 eV of it (about 1% of their cohesive energies). The smallest cell can hold a layer that isn't stable. "], "members": [{"member": "Ag", "r²SCAN+rVV10": -0.03, "PBEsol": -0.02, "rev-vdW-DF2": -0.02, "RPBE": -0.02}, {"member": "Al", "r²SCAN+rVV10": -0.09, "PBEsol": -0.09, "rev-vdW-DF2": -0.09, "RPBE": -0.09}, {"member": "Co", "r²SCAN+rVV10": 0.18, "PBEsol": 0.13, "rev-vdW-DF2": 0.1, "RPBE": 0.06}, {"member": "Cu", "r²SCAN+rVV10": 0.17, "PBEsol": 0.17, "rev-vdW-DF2": 0.14, "RPBE": 0.13}, {"member": "Fe", "r²SCAN+rVV10": -0.04, "PBEsol": 0.09, "rev-vdW-DF2": 0.04, "RPBE": -0.02}, {"member": "Ir", "r²SCAN+rVV10": 0.13, "PBEsol": 0.06, "rev-vdW-DF2": 0.08, "RPBE": 0.12}, {"member": "Mo", "r²SCAN+rVV10": -0.21, "PBEsol": -0.16, "rev-vdW-DF2": -0.23, "RPBE": -0.36}, {"member": "Nb", "note": "Its own record lists doubts.", "r²SCAN+rVV10": -0.08, "PBEsol": -0.07, "rev-vdW-DF2": -0.1, "RPBE": -0.14}, {"member": "Ni", "note": "Its own record lists doubts.", "r²SCAN+rVV10": 0.32, "PBEsol": 0.32, "rev-vdW-DF2": 0.27, "RPBE": 0.24}, {"member": "Os", "r²SCAN+rVV10": -0.32, "PBEsol": -0.34, "rev-vdW-DF2": -0.32, "RPBE": -0.29}, {"member": "Pd", "note": "Its own record lists doubts.", "r²SCAN+rVV10": 0.13, "PBEsol": 0.13, "rev-vdW-DF2": 0.13, "RPBE": 0.11}, {"member": "Pt", "note": "Its own record lists doubts.", "r²SCAN+rVV10": 0.24, "PBEsol": 0.23, "rev-vdW-DF2": 0.23, "RPBE": 0.23}, {"member": "Re", "r²SCAN+rVV10": -0.81, "PBEsol": -0.76, "rev-vdW-DF2": -0.75, "RPBE": -0.75}, {"member": "Rh", "r²SCAN+rVV10": -0.03, "PBEsol": 0.1, "rev-vdW-DF2": 0.1, "RPBE": 0.07}, {"member": "Ru", "r²SCAN+rVV10": -0.07, "PBEsol": -0.27, "rev-vdW-DF2": -0.22, "RPBE": -0.15}, {"member": "Ta", "r²SCAN+rVV10": -0.16, "PBEsol": -0.14, "rev-vdW-DF2": -0.17, "RPBE": -0.19}, {"member": "Ti", "r²SCAN+rVV10": -0.29, "PBEsol": -0.23, "rev-vdW-DF2": -0.25, "RPBE": -0.26}, {"member": "V", "note": "Its own record lists doubts.", "r²SCAN+rVV10": -0.27, "PBEsol": -0.35, "rev-vdW-DF2": -0.34, "RPBE": -0.28}, {"member": "W", "r²SCAN+rVV10": -0.05, "PBEsol": -0.01, "rev-vdW-DF2": -0.08, "RPBE": -0.19}, {"member": "Zn", "r²SCAN+rVV10": -0.03, "PBEsol": -0.03, "rev-vdW-DF2": -0.02, "RPBE": -0.03}], "agreement": {"margin": 0.04, "PBEsol against r²SCAN+rVV10": {"on_each_member's_sign": {"agree": 15, "disagree": 0, "too_close_to_tell": 5}, "on_each_pair's_order": {"agree": 150, "disagree": 2, "too_close_to_tell": 38}, "mean_difference": 0.0035, "mean_absolute_difference_as_percent_of_the_mean_size": 25.5, "mean_absolute_difference_in_changes_between_members_as_percent_of_their_mean_size": 28.5}, "rev-vdW-DF2 against r²SCAN+rVV10": {"on_each_member's_sign": {"agree": 16, "disagree": 0, "too_close_to_tell": 4}, "on_each_pair's_order": {"agree": 150, "disagree": 1, "too_close_to_tell": 39}, "mean_difference": -0.0095, "mean_absolute_difference_as_percent_of_the_mean_size": 23.3, "mean_absolute_difference_in_changes_between_members_as_percent_of_their_mean_size": 24.7}, "RPBE against r²SCAN+rVV10": {"on_each_member's_sign": {"agree": 16, "disagree": 0, "too_close_to_tell": 4}, "on_each_pair's_order": {"agree": 152, "disagree": 5, "too_close_to_tell": 33}, "mean_difference": -0.025, "mean_absolute_difference_as_percent_of_the_mean_size": 27.4, "mean_absolute_difference_in_changes_between_members_as_percent_of_their_mean_size": 27.5}}}, {"quantity": "the first layer buried under the substrate's top one, over lying on it, in eV per atom", "methods_and_checks": ["Slab DFT in our DFT code, on pseudomorphic layers in the face's smallest cell, whose stacking r²SCAN+rVV10 chose and each method relaxed (VASP's values are single points). A negative first layer wets. This method missed our own mark against measurements. In r²SCAN+rVV10 the first layer's sign gave the observed growth in 29 of 35 pairs, and wrongly said 'wets' in 1 and 'does not wet' in 5, while guessing that metals alone are wetted gets 29. Most of the latter misses are cobalt's. Real growth needn't be in equilibrium, and no nitride or carbide was among those pairs. On twelve of their own faces, metals' layers, which should be zero, were within 0.04 eV of it (about 1% of their cohesive energies). The smallest cell can hold a layer that isn't stable. "], "members": [{"member": "Ag", "r²SCAN+rVV10": -0.15, "PBEsol": -0.13, "rev-vdW-DF2": -0.12, "RPBE": -0.14}, {"member": "Al", "r²SCAN+rVV10": -0.26, "PBEsol": -0.33, "rev-vdW-DF2": -0.31, "RPBE": -0.45}, {"member": "Co", "r²SCAN+rVV10": -0.61, "PBEsol": -0.7, "rev-vdW-DF2": -0.66, "RPBE": -0.68}, {"member": "Cu", "r²SCAN+rVV10": -0.53, "PBEsol": -0.51, "rev-vdW-DF2": -0.46, "RPBE": -0.49}, {"member": "Fe", "r²SCAN+rVV10": -0.65, "PBEsol": -0.72, "rev-vdW-DF2": -0.69, "RPBE": -0.72}, {"member": "Ir", "r²SCAN+rVV10": -0.45, "PBEsol": -0.5, "rev-vdW-DF2": -0.48, "RPBE": -0.48}, {"member": "Mo", "r²SCAN+rVV10": -0.79, "PBEsol": -0.82, "rev-vdW-DF2": -0.83, "RPBE": -0.87}, {"member": "Nb", "note": "Its own record lists doubts.", "r²SCAN+rVV10": -0.87, "PBEsol": -0.9, "rev-vdW-DF2": -0.92, "RPBE": -0.97}, {"member": "Ni", "note": "Its own record lists doubts.", "r²SCAN+rVV10": -0.64, "PBEsol": -0.69, "rev-vdW-DF2": -0.64, "RPBE": -0.64}, {"member": "Os", "r²SCAN+rVV10": -0.58, "PBEsol": -0.62, "rev-vdW-DF2": -0.59, "RPBE": -0.61}, {"member": "Pd", "note": "Its own record lists doubts.", "r²SCAN+rVV10": -0.41, "PBEsol": -0.4, "rev-vdW-DF2": -0.39, "RPBE": -0.37}, {"member": "Pt", "note": "Its own record lists doubts.", "r²SCAN+rVV10": -0.31, "PBEsol": -0.31, "rev-vdW-DF2": -0.31, "RPBE": -0.3}, {"member": "Re", "r²SCAN+rVV10": -0.67, "PBEsol": -0.71, "rev-vdW-DF2": -0.69, "RPBE": -0.73}, {"member": "Rh", "r²SCAN+rVV10": -0.5, "PBEsol": -0.55, "rev-vdW-DF2": -0.53, "RPBE": -0.51}, {"member": "Ru", "r²SCAN+rVV10": -0.61, "PBEsol": -0.65, "rev-vdW-DF2": -0.63, "RPBE": -0.63}, {"member": "Ta", "r²SCAN+rVV10": -0.91, "PBEsol": -0.93, "rev-vdW-DF2": -0.94, "RPBE": -0.99}, {"member": "Ti", "r²SCAN+rVV10": -0.9, "PBEsol": -0.99, "rev-vdW-DF2": -1.0, "RPBE": -1.03}, {"member": "V", "note": "Its own record lists doubts.", "r²SCAN+rVV10": -0.75, "PBEsol": -0.95, "rev-vdW-DF2": -0.91, "RPBE": -0.87}, {"member": "W", "r²SCAN+rVV10": -0.78, "PBEsol": -0.81, "rev-vdW-DF2": -0.81, "RPBE": -0.86}, {"member": "Zn", "r²SCAN+rVV10": -0.28, "PBEsol": -0.3, "rev-vdW-DF2": -0.24, "RPBE": -0.31}], "agreement": {"margin": 0.04, "PBEsol against r²SCAN+rVV10": {"on_each_member's_sign": {"agree": 20, "disagree": 0}, "on_each_pair's_order": {"agree": 164, "disagree": 1, "too_close_to_tell": 25}, "mean_difference": -0.0435, "mean_absolute_difference_as_percent_of_the_mean_size": 8.3, "mean_absolute_difference_in_changes_between_members_as_percent_of_their_mean_size": 19.4}, "rev-vdW-DF2 against r²SCAN+rVV10": {"on_each_member's_sign": {"agree": 20, "disagree": 0}, "on_each_pair's_order": {"agree": 165, "disagree": 0, "too_close_to_tell": 25}, "mean_difference": -0.025, "mean_absolute_difference_as_percent_of_the_mean_size": 7.0, "mean_absolute_difference_in_changes_between_members_as_percent_of_their_mean_size": 20.5}, "RPBE against r²SCAN+rVV10": {"on_each_member's_sign": {"agree": 20, "disagree": 0}, "on_each_pair's_order": {"agree": 163, "disagree": 2, "too_close_to_tell": 25}, "mean_difference": -0.05, "mean_absolute_difference_as_percent_of_the_mean_size": 10.3, "mean_absolute_difference_in_changes_between_members_as_percent_of_their_mean_size": 26.3}}}]}